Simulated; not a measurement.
{"formula": "Ba4Ru3TaO12", "space_group": "R-3m", "property": "effective masses", "method": {"name": "r²SCAN without spin–orbit coupling or phonons, as the bare bands' conductivity masses, averaged over each edge's carriers at 300 K", "program": "The DFT code and BoltzTraP2 26.3.1"}, "notes": ["A carrier's mass is the harmonic mean over directions.", "The distance to the next band is the least at one k-point, among the states within 0.1 eV of the edge.", "The masses are averaged over magnetic domains.", "Spin–orbit coupling on its heavy atoms can change the masses markedly.", "The moments are held in their order, which a real crystal may have lost at 300 K. Another order, even of nearly the same energy, can halve or double a heavy mass.", "Values are capped at 50 mₑ. A heavier mass is only rough, and the interpolation's noise can make it far too light.", "The remaining notes are on the crystal's structure and ground state.", "The magnetic orders were compared without spin–orbit coupling, which is strong on Ru, and can change which is lowest.", "r²SCAN can choose the wrong magnetic order, or give one to a crystal that really has none."], "caution": "Some of these results are doubtful; see the notes after them.", "values": {"electron_mass_mₑ": 6.7, "electron_masses_by_direction_mₑ": {"in the ab plane": 4.5, "along c": "over 50"}, "electron_density_of_states_mass_mₑ": 7.8, "effective_density_of_conduction_states_at_300_K_per_cm3": 5.4e+20, "distance_to_the_next_conduction_band_of_its_spin_eV": 0.04, "hole_mass_mₑ": 7.2, "hole_masses_by_direction_mₑ": {"in the ab plane": 4.9, "along c": "over 50"}, "hole_density_of_states_mass_mₑ": 7.8, "effective_density_of_valence_states_at_300_K_per_cm3": 5.5e+20, "distance_to_the_next_valence_band_of_its_spin_eV": 0.1}, "structure": {"cell": {"a": 5.77, "c": 28.692}, "sites": [["Ba", "6c", 0, 0, 0.2138], ["Ba", "6c", 0, 0, 0.371], ["Ru", "3a", 0, 0, 0], ["Ru", "6c", 0, 0, 0.0878], ["Ta", "3b", 0, 0, 0.5], ["O", "18h", 0.1561, 0.8439, 0.9558], ["O", "18h", 0.1636, 0.8364, 0.5393]], "relaxed_in": "r²SCAN", "starting_structure": "a guess, made by putting other elements into another crystal's structure, and relaxing or resizing it with learned potentials"}, "ground_state": {"method": "r²SCAN", "program": "dft", "energy_above_hull_meV_per_atom": 0, "magnetic_order": "antiferromagnetic"}, "notes_on_the_results": {"notes": ["Electrons: 4.49 mₑ in the ab plane and 580 along c, with a harmonic mean of 6.71. Their density-of-states mass, with all bands and valleys, is 7.75 mₑ. At the edge's own wavevector, the next band of its spin lies 0.23 eV higher. Among the states within 0.1 eV of the edge, that vertical distance falls to about 0.04 eV.", "Holes: 4.94 mₑ in the ab plane and 81 along c, with a harmonic mean of 7.19. Their density-of-states mass, with all bands and valleys, is 7.80 mₑ. At the edge's own wavevector, the next band of its spin lies 0.16 eV lower. Among the states within 0.1 eV of the edge, that vertical distance falls to about 0.10 eV.", "The gap of these bands, 0.18 eV, is well under HSE06's, 1.60, but HSE06 can overstate the gaps of such compounds, so either may be the nearer.", "The real crystal may be a metal, without these band edges.", "The magnetic cell is twice as large as the crystal's primitive cell. That folds the bands, so the next band can be the same one, brought from another wavevector.", "The remaining notes are on the crystal's structure and ground state.", "In its magnetic order, a distortion strains the crystal by up to 0.6% and shifts atoms by up to 0.02 Å, which is averaged out in the structure that is given.", "The ground state's band edges weren't searched for again with spin–orbit coupling, so its gap with that may be too wide.", "Without a U, the gap in r²SCAN of a compound with moments on an open d shell can be several times too narrow."], "on_the_method": {"known_error": "We have no test on magnets or on bands as narrow as its electrons' and holes', whose masses depend strongly on the functional, and whose real carriers often hop as small polarons."}}, "run_times": {"this_property": ["r²SCAN single point with band energies, 4 runs (40 atoms, 80 k-points, spin-polarised): from 85 s (bands at 36 k-points) to 9.0 min (bands at 320 k-points) on 16 vCPUs (AMD EPYC), summing to 23 min.", "BoltzTraP2, band interpolation and Boltzmann transport (40 atoms, 18 bands, 246 irreducible k-points): 5 s on 4 vCPUs (AMD EPYC).", "Together these used 6.2 vCPU-hours."]}}